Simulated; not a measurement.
{"property": "local vibrational modes of a defect", "host": "wurtzite GaN", "formula": "GaN", "defect": "an interstitial F", "symbol": "F_i", "charge": "-1", "space_group_of_the_host": "P6_3mc", "series": ["Local modes of an interstitial atom in wurtzite GaN", "Local modes of F_i in wurtzite GaN, by charge", "Local modes of F_i(-1) across hosts"], "method": "Every value is calculated by DFT, and not measured, in the plane-wave PAW program VASP 6.6.1, and is in the meta-GGA r²SCAN unless it's under another method's name. The cell has 72 sites, on the lattice of r²SCAN in our DFT code, with one mean-value k-point, a cutoff of 500 eV and the PAW files F_GW_new, Ga_d_GW and N_GW_new. Its charge has a uniform background, and its forces no correction for that. Each run began with a rough one in PBEsol, from neutral atoms, whose mismatch in charge can set off a BRMIX warning there. The form and spin that it starts from were the lowest at this charge in HSE06, in a search of many sites, shapes and spins in our DFT code, on an earlier build, in which this charge is stable for some Fermi levels. That leaves out states whose carrier spreads into the host's bands. Such a search misses a lower form in about 4% of cases. r²SCAN relaxed that start, and moved the light atom (F#1) by ±0.02 Å along three axes. The other force constants began as the perfect supercell's in r²SCAN, with guessed springs for new bonds. Those that a local mode needs were then calculated, by further moves along it, until at least 95% of it lay along calculated moves. That analysis is by our own code. To compare methods, the screened hybrid HSE06 and the GGAs PBEsol and RPBE were each set to relax the defect in that cell, and to move it there along the highest of those modes, up to three (only the highest of a degenerate set), allowing for a small change in their shape. All keep that one lattice. Each method's own would change its values. There is no dispersion term, spin–orbit coupling, temperature or zero-point expansion of the lattice.", "lab_check": "For modes of heavier atoms, r²SCAN passed a check against 45 measured lines in semiconductors, with none in an oxide. It found no mode for one. Its harmonic values of the rest were 2.0% off on average and 9% at worst, and its changes between defects in one host were 8% off, with the right sign in 269 of the 270 that were over 3%. HSE06 was about 2% off, and PBEsol and RPBE 3 to 4% too low. Over both H and heavier atoms, 45 isotope shifts were 4.6% off. Most of the measured lines were read in abstracts, reviews and tables, and no mode in a gap of the host's bands was among them.", "known_error": "In 95 defects in oxides, nitrides and other crystals with wide gaps, a cell of about twice this size changed local modes by 0.5% on average and 2.6% at most, but for one that relaxed otherwise. A 2×2×2 k-mesh changed those of about 120 defects by 0.2% on average and 3% at most. Harder PAW files at 950 eV changed 115 defects' modes by 0.5% on average and 7% at most. Moving every atom changed three defects' by at most 0.2%. A mode near a band's edge can count as local in one cell and not in another, and one can be missed if it's weakly localised, above all in a gap, or if it lies mostly on a displaced neighbour. Under 1,000 cm⁻¹ HSE06's values, which come from its forces, are now and then rough. ", "definitions": "A local mode here lies outside the perfect crystal's phonon bands (over 1% above their top, or in a gap and 2.5% clear of them), and has at least 30% of its kinetic energy on the light atoms and their neighbours. The defect's other atoms may have modes of their own, which are given apart, and only where they were calculated and lie over 2% above the bands. The point group is that of the atoms within about 3 Å of the defect, to 0.05 Å. Modes that it makes degenerate are given as one, at their mean, since the cell's shape and its k-points can split them, and can lower the point group too. Wavenumbers are harmonic unless they're called anharmonic, and are for each element's commonest isotope. Whether a mode shows in infrared absorption or Raman scattering isn't calculated. A light atom's force constants and own wavenumbers are with every other atom held, along its three principal axes, and aren't lines of a spectrum. Its quartiles are those of the wavenumbers among which its kinetic energy along that axis is shared once all atoms move. Inside the host's bands these are rough, since they rest mostly on the perfect crystal's force constants, and are no sharp lines. A small v is a vacancy.", "notes": ["In its shape's description a list of an atom's neighbours stops at twelve, so more can lie within its range of lengths.", "It may have further local modes, whose calculation didn't settle."], "structure_in_r²SCAN": {"shape": "One F lies between the sites, with 6 Ga at 1.98 to 2.57 Å and 6 N at 2.30 to 2.43 Å.", "point_group": "C3v", "atoms_Å": {"F#1": "0.000 0.000 0.000", "Ga#2": "0.000 1.817 -0.779", "Ga#3": "-1.577 -0.905 -0.779", "Ga#4": "1.576 -0.910 -0.783", "N#5": "1.684 -0.973 1.233", "N#6": "-0.004 1.952 1.236", "N#7": "-1.696 -0.967 1.236", "N#8": "-0.002 -1.912 -1.491", "N#9": "-1.656 0.961 -1.490", "N#10": "1.660 0.957 -1.492"}, "largest_force_left_eV/Å": 0.009}, "electrons_in_r²SCAN": {"net_spin_μB": 0, "least_gap_within_one_spin_at_the_k_point_eV": 3.6, "energies_of_other_net_spins_above_it_unrelaxed_eV": {"2 μB": 3.55}}, "top_of_the_host's_phonon_bands_in_r²SCAN": "742 cm⁻¹, from the force constants of a perfect cell of 156 sites. Those lack the long-range field of the longest longitudinal optical waves, which may lie higher, or in a gap. Without that field a gap among the optical bands can also close, and a mode in it then isn't listed.", "local_modes": [{"r²SCAN_wavenumber_cm⁻¹": 814, "degeneracy": 1, "lies": "10% above the host's phonon bands", "motion": "It's mostly a motion of other atoms, with under a tenth of its kinetic energy on F#1.", "shares_of_its_kinetic_energy": {"N#5": 0.37, "N#7": 0.27, "N#6": 0.24, "F#1": 0.04}, "moves_for_a_longest_of_1": {"F#1": "-0.03 0.03 -0.28", "N#5": "0.81 -0.47 0.35", "N#6": "0.00 0.76 0.27", "N#7": "-0.70 -0.40 0.29", "N#8": "0.00 -0.03 -0.10", "N#9": "-0.02 0.00 -0.08", "N#10": "0.01 0.02 -0.09"}, "changes_of_bonds_with_those_moves": {"F#1–Ga#2": -0.16, "F#1–Ga#3": -0.15, "F#1–N#5": 1.16, "F#1–N#6": 0.92, "F#1–N#7": 0.98, "F#1–N#9": -0.14}, "by_method_cm⁻¹": {"r²SCAN": 814, "HSE06": 815, "PBEsol": 788, "RPBE": 802, "r²SCAN on a shifted 2×2×2 k-mesh": 814}, "methods'_range_as_%_of_their_mean": 3.4}, {"r²SCAN_wavenumber_cm⁻¹": 797, "degeneracy": 2, "split_in_this_cell_into_cm⁻¹": [798, 796], "lies": "7% above the host's phonon bands", "motion": "It's mostly a motion of other atoms, with under a tenth of its kinetic energy on F#1.", "shares_of_its_kinetic_energy": {"N#6": 0.29, "N#7": 0.28, "N#5": 0.23, "F#1": 0.09}, "by_method_cm⁻¹": {"r²SCAN": 798, "HSE06": 797, "PBEsol": 773, "RPBE": 788, "r²SCAN on a shifted 2×2×2 k-mesh": 798}, "methods'_range_as_%_of_their_mean": 3.2}, {"r²SCAN_wavenumber_cm⁻¹": 409, "degeneracy": 2, "split_in_this_cell_into_cm⁻¹": [409, 409], "lies": "in the gap between the host's phonon bands, from 342 to 538 cm⁻¹", "shares_of_its_kinetic_energy": {"F#1": 0.68, "N#5": 0.04, "N#6": 0.04, "N#7": 0.04, "N#8": 0.03, "N#9": 0.03, "N#10": 0.02}, "by_method_cm⁻¹": {"r²SCAN": 409, "HSE06": 402, "PBEsol": 394, "RPBE": 398, "r²SCAN on a shifted 2×2×2 k-mesh": 409}, "methods'_range_as_%_of_their_mean": 3.9}, {"r²SCAN_wavenumber_cm⁻¹": 388, "degeneracy": 1, "lies": "in the gap between the host's phonon bands, from 342 to 538 cm⁻¹", "shares_of_its_kinetic_energy": {"F#1": 0.5, "Ga#3": 0.09, "Ga#2": 0.09, "Ga#4": 0.09}, "moves_for_a_longest_of_1": {"F#1": "-0.01 0.00 1.00", "Ga#2": "0.00 0.19 -0.11", "Ga#3": "-0.16 -0.10 -0.12", "Ga#4": "0.16 -0.10 -0.11", "N#5": "0.11 -0.06 0.05", "N#6": "0.00 0.12 0.05", "N#7": "-0.11 -0.06 0.04", "N#8": "0.00 0.14 0.08", "N#9": "0.12 -0.06 0.08", "N#10": "-0.12 -0.06 0.08"}, "changes_of_bonds_with_those_moves": {"F#1–Ga#2": 0.61, "F#1–Ga#3": 0.61, "F#1–Ga#4": 0.62, "F#1–N#5": -0.39, "F#1–N#6": -0.41, "F#1–N#7": -0.41, "F#1–N#8": 0.46, "F#1–N#9": 0.45, "F#1–N#10": 0.47}, "direction_of_F#1's_move": "0° from the c axis"}], "light_atoms_in_r²SCAN": [{"atom": "F#1", "neighbours_Å": {"Ga#2": 1.977, "Ga#3": 1.978, "Ga#4": 1.981, "N#5": 2.303, "N#6": 2.31, "N#7": 2.31, "N#8": 2.425, "N#9": 2.426, "N#10": 2.428}, "principal_axes": [{"axis": "-0.74 0.67 -0.02", "force_constant_eV/Å²": 16.4, "own_wavenumber_cm⁻¹": 484, "quartiles_cm⁻¹": [410, 410, 410]}, {"axis": "0.67 0.74 0.01", "force_constant_eV/Å²": 16.3, "own_wavenumber_cm⁻¹": 482, "quartiles_cm⁻¹": [410, 410, 410]}, {"axis": "0.02 -0.01 -1.00", "force_constant_eV/Å²": 12.1, "own_wavenumber_cm⁻¹": 416, "quartiles_cm⁻¹": [330, 390, 390]}]}], "bonds_by_method_Å": {"mean from F#1 to Ga#2, Ga#3 and Ga#4": {"r²SCAN": 1.979, "HSE06": 1.979, "PBEsol": 1.99, "RPBE": 2.005, "r²SCAN on a shifted 2×2×2 k-mesh": 1.979}}, "host_crystal": {"primitive_cell_Å": ["3.1839 0.0000 0.0000", "-1.5920 2.7574 0.0000", "0.0000 0.0000 5.1846"], "supercell_matrices": {"72 sites": [[-2, 1, 1], [2, -1, 1], [3, 3, 1]]}}, "run_times": ["r²SCAN relaxation, force constants and local modes, in VASP, in the small cell (73 atoms): 5,767 s on 16 vCPUs (AMD EPYC).", "HSE06 relaxation and displacements, in VASP, in the small cell (73 atoms): 2,332 s on 32 vCPUs (Intel Xeon).", "PBEsol relaxation and displacements, in VASP, in the small cell (73 atoms): 684 s on 16 vCPUs (AMD EPYC).", "RPBE relaxation and displacements, in VASP, in the small cell (73 atoms): 585 s on 16 vCPUs (AMD EPYC).", "r²SCAN relaxation and displacements, in VASP, in the small cell, on a 2×2×2 k-mesh (73 atoms): 4,987 s on 16 vCPUs (AMD EPYC).", "r²SCAN single point at another spin, in VASP, in the small cell (73 atoms): 360 s on 16 vCPUs (AMD EPYC)."]}